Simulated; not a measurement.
{"formula": "SrC18", "space_group": "P-62m", "property": "orbital make-up of the electronic states", "method": {"name": "r²SCAN+rVV10, with Löwdin's projections of the states", "program": "our DFT code", "known_error": "In our tests on 61 crystals, our DFT code and VASP agreed within 0.05 eV on a centre and 1 point on a share nine times in ten, but another choice of orbitals often changes a share by 10 to 60% of itself, and typically moves a centre by 0.1 eV, or by 0.3 for an early metal's d and 0.7 for a metal's p."}, "notes": ["Our DFT code projects the states on free atoms' orbitals, made orthogonal by Löwdin's method, and our own script averages over energy, so counts and shares are approximate.", "A shell's centre is the mean energy of the middle 80% of its filled states, over all its element's atoms, and its marks are the means around their 10% and 90% points. Its count includes its share of the bonds, so a formally empty shell has one too.", "Energies are from the Fermi level, and states are counted down to −17 eV. A shell may have gaps between its marks, so its centre is a mean and needn't be a level. Weight in a distant band can pull a mark far out, and the centre too.", "Densities of states are of both spins, and are converged to about 5%, except beside narrow peaks and in dips. Those at the Fermi level are averaged over about 0.1 eV, so beside a steep edge they take in its tail.", "The rest of the states lies in shells that aren't named, such as most elements' outer s, or in no orbital, as between the atoms. Most metals' empty p shells aren't projected on, so their neighbours' counts and shares take in part of that weight.", "The empty d shell of Sr is projected on for the shares, and not for the counts.", "The d shell of Sr is wide enough to take in part of the neighbours' states, so its weight at the Fermi level can be too high."], "values": {"filled_shells": {"C 2p": {"electrons_per_atom": 2.9, "centre_eV": -7.75, "lower_mark_eV": -13.5, "upper_mark_eV": -3.5}}, "states_at_the_fermi_level_per_eV_per_atom": 0.12, "mean_states_per_eV_per_atom_in_ranges_from_the_fermi_level": {"−1.5 to 0 eV": 0.075, "−0.3 to 0 eV": 0.12, "0 to 0.3 eV": 0.13, "0 to 1.5 eV": 0.17}, "shares_at_the_fermi_level_percent": {"C 2p": 65, "Sr 4d": 23, "the rest": 11}, "states_at_the_fermi_level_per_eV_per_atom_of_its_element": {"Sr 4d": 0.56, "C 2p": 0.086}}, "structure": {"cell": {"a": 4.271, "c": 11.669}, "sites": [["Sr", "1a", 0, 0, 0], ["C", "1b", 0, 0, 0.5], ["C", "2d", "1/3", "2/3", 0.5], ["C", "3g", 0.3333, 0, 0.5], ["C", "6i", 0.333, 0, 0.2159], ["C", "6i", 0.667, 0, 0.2159]], "relaxed_in": "r²SCAN+rVV10", "starting_structure": "a guess, made by putting other elements into another crystal's structure, and relaxing or resizing it with learned potentials"}, "ground_state": {"method": "r²SCAN+rVV10", "program": "our DFT code", "energy_above_hull_meV_per_atom": 5, "magnetic_order": "none"}, "notes_on_the_results": {"notes": ["Within 1.5 eV of the Fermi level the density of states, per eV and atom and averaged over about 0.1 eV, is highest (0.23) at +1.35 eV. Within 1.5 eV of the Fermi level it is lowest (0.010) at −1.10 eV."]}, "run_times": {"this_property": ["Our DFT code, r²SCAN+rVV10 single point with density of states, 2 runs (19 atoms, 300 k-points, 1,944-point k-mesh for the density of states): 24 to 29 s each on 16 vCPUs (AMD EPYC).", "Of these, the runs added for the analysis of the shells (methods run: r²SCAN+rVV10) used 6.4 vCPU-minutes.", "Of these, the runs added for the analysis of the Fermi level (methods run: r²SCAN+rVV10) used 7.7 vCPU-minutes.", "A calculation may also rest on runs that weren't added for it."]}}